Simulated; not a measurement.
{"material": "Pnma SrCaGe(001) on F-43m BAs(110)", "family": "junctions of semiconductors and insulators", "design": {"substrate": "BAs", "film": "SrCaGe", "fit": 1}, "method": "One abrupt interface between two stoichiometric slabs in vacuum, at 0 K, with the film strained to the substrate. Indices are on the axes of each space group's standard setting. Each crystal was relaxed beforehand in r²SCAN+rVV10 in VASP. The learned potential PET-MAD ranked its faces and endings, and with D3 chose the arrangement, and but for magnetic metals and some other magnets set the film's thinning and inner displacements and each slab's far face, which DFT holds as they are. r²SCAN+rVV10 in our DFT code (PAW, 480 eV, dipole correction) relaxed up to 6 Å on each side of the interface, and the same atoms of each slab alone, for up to three pairs of endings. The values are those of the pair with the highest work of separation less the cost of its two cuts, which is the potential's. Band edges are those of the unstrained bulk crystals in HSE06, plus any spin–orbit shift from r²SCAN in VASP, lined up by the atoms' potentials in each slab's middle, and followed to the interface along any field there.", "check_against_measurements": {"summary": "The valence offsets were compared with published measurements on 103 pairs, whatever face was measured, and the conduction offsets on 40, many of them derived from measured gaps. They were 0.91 and 0.93 eV off (root mean square). Half of the valence offsets were within 0.38 eV, but 19 missed by over 1 eV, and the worst by 3.9 eV. Sorted afterwards, those with a face that is said to be made neutral by a partly filled plane, or with a warning of a field, did no better than predicting no change, and those with a gap of over 6 eV were about 1.2 eV off. The work and the dipole are unchecked. About a fifth of the library was added after this comparison: most of its magnets, ordered alloys and semimetals, every crystal of over 24 atoms, and those with Pr, Nd or a noble gas.", "properties": {"valence offset": {"bar": "missed, with a mean error in a change of 0.92 eV, against a bar of 0.35 and 1.76 for predicting no change", "least_change_taken_as_resolved": "0.95 eV"}, "conduction offset": {"bar": "missed, with a mean error in a change of 0.70 eV, against a bar of 0.35 and 1.42 for predicting no change", "least_change_taken_as_resolved": "0.95 eV"}}}, "known_limit": "Our DFT code often warns that a k-mesh, which is shifted off Γ, lacks the crystal's symmetry. For 107 bulk crystals with that warning, the HSE06 gaps were within 0.1 eV of VASP's. Its effect on the slabs is untested.", "warnings": ["Nothing tests whether the two crystals would react, or whether this interface could be grown. Other faces, endings or oxygen contents can give very different values."], "caution": "Some of these results are doubtful; see the notes after them.", "substrate": {"formula": "BAs", "space_group": "F-43m", "lattice_lengths_A": [4.78, 4.78, 4.78], "face": "(110)", "cells_in_the_ending": 1, "outer_planes_before_relaxing": "BAs, BAs at 1.7 Å", "hse06_gap_eV": 1.75, "r2scan_rvv10_gap_without_spin_orbit_coupling_eV": 1.34, "spin_orbit_coupling_included": true, "bare_ionisation_energy_eV": 5.45, "bare_electron_affinity_eV": 3.69}, "film": {"formula": "SrCaGe", "space_group": "Pnma", "lattice_lengths_A": [8.089, 4.923, 9.116], "face": "(001)", "cells_in_the_ending": 1, "outer_planes_before_relaxing": "Sr, CaGe at 0.8 Å, CaGe at 2.5 Å", "note": "The lattice lengths are the unstrained crystal's, and the bare levels the strained film's.", "hse06_gap_eV": 0.86, "r2scan_rvv10_gap_without_spin_orbit_coupling_eV": 0.73, "spin_orbit_coupling_included": true, "bare_ionisation_energy_eV": 2.75, "bare_electron_affinity_eV": 1.89}, "fit": "2 cells of SrCaGe(001) on 5 of BAs(110), with [010] along [001], in 80.8 Å² and 200 atoms; the film is strained by +4.5% and −2.9% in the plane and +0.1% along its normal", "values": {"valence_offset_eV": 0.29, "conduction_offset_eV": -0.61, "work_of_separation_J_per_m2": 0.99, "shortest_distance_across_A": 2.45, "interface_dipole_eV": -2.4, "alignment": "straddling (type I), with the lower conduction edge in SrCaGe and the higher valence edge in SrCaGe"}, "standard_errors": {}, "definitions": {"valence_offset_eV": "The film's valence edge less the substrate's.", "conduction_offset_eV": "The film's conduction edge less the substrate's.", "work_of_separation_J_per_m2": "The energy to part the interface into two relaxed slabs, with the film still strained.", "shortest_distance_across_A": "The shortest distance between an atom of the substrate and one of the film.", "interface_dipole_eV": "How far joining raises the film's levels against the substrate's, from where a common vacuum level puts them."}, "search": ["the learned potential PET-MAD, with D3's dispersion, relaxed 32 placings, and has a work of separation of 1.15 J/m² for this one", "BAs ends, before relaxing and in one cell of its face, in BAs, BAs at 1.7 Å", "SrCaGe ends, before relaxing and in one cell of its face, in Sr, CaGe at 0.8 Å, CaGe at 2.5 Å"], "other_endings": [], "bonding": "shortest distance across 2.45 Å (Ge–B, the film's atom first); contacts within 1.17 times their covalent radii and 0.7 Å of both atoms' shortest: Ge–As 1.2 per nm² at 2.57 Å, Sr–B 2.5 per nm² at 2.80–2.84 Å, Ca–As 3.7 per nm² at 2.84–3.26 Å, Ca–B 1.2 per nm² at 2.89 Å, Sr–As 5.0 per nm² at 3.01–3.45 Å", "structure": {"cell_A": [[0.0, 4.78, 0.0], [-16.901, 0.0, 0.0], [0.0, 0.0, 60.48]], "symbols": "B As B As B As B As B As B As B As B As B As B As B As B As B As B As B As B As B As B As B As B As B As B As B As B As B As B As B As B As B As B As B As B As B As B As B As B As B As B As B As B As B As B As B As B As B As B As B As B As B As B As B As B As B As B As B As B As B As B As B As B As B As B As B As B As B As B As B As B As B As B As Sr Ge Ca Ca Ge Sr Sr Ge Ca Ca Ge Sr Sr Ge Ca Ca Ge Sr Sr Ge Ca Ca Ge Sr Sr Ge Ca Ca Ge Sr Sr Ge Ca Ca Ge Sr Sr Ge Ca Ca Ge Sr Sr Ge Ca Ca Ge Sr Sr Ge Ca Ca Ge Sr Sr Ge Ca Ca Ge Sr", "substrate_atoms": 140, "positions_from_the_learned_potential_A": [[-11.83, 2.12, 8.1], [-13.52, 1.12, 7.57], [-13.52, 4.78, 9.4], [-11.83, 3.61, 9.42], [-11.83, 2.38, 11.12], [-13.52, 1.19, 11.1], [-13.52, 0.0, 12.79], [-11.83, 3.59, 12.79], [-11.83, 2.39, 14.48], [-13.52, 1.2, 14.48], [-13.52, 0.0, 16.17], [-11.83, 3.59, 16.17], [-11.83, 2.39, 17.86], [-13.52, 1.2, 17.86], [-13.52, 4.78, 19.55], [-11.83, 3.59, 19.55], [-11.83, 2.39, 21.24], [-13.52, 1.2, 21.24], [-13.52, 0.0, 22.93], [-11.83, 3.59, 22.93], [-11.83, 2.39, 24.62], [-13.52, 1.2, 24.62], [-13.53, 4.77, 26.28], [-11.84, 3.6, 26.3], [-11.85, 2.38, 27.97], [-13.54, 1.22, 27.97], [-13.58, 4.59, 29.35], [-11.88, 3.6, 29.75], [-8.45, 2.12, 8.1], [-10.14, 1.12, 7.57], [-10.14, 4.78, 9.4], [-8.45, 3.61, 9.42], [-8.45, 2.38, 11.12], [-10.14, 1.19, 11.1], [-10.14, 0.0, 12.79], [-8.45, 3.59, 12.79], [-8.45, 2.39, 14.48], [-10.14, 1.2, 14.48], [-10.14, 0.0, 16.17], [-8.45, 3.59, 16.17], [-8.45, 2.39, 17.86], [-10.14, 1.2, 17.86], [-10.14, 4.78, 19.55], [-8.45, 3.59, 19.55], [-8.45, 2.39, 21.24], [-10.14, 1.2, 21.24], [-10.14, 0.0, 22.93], [-8.45, 3.59, 22.93], [-8.45, 2.39, 24.62], [-10.14, 1.2, 24.62], [-10.14, 4.77, 26.29], [-8.45, 3.59, 26.34], [-8.44, 2.37, 28.04], [-10.15, 1.24, 27.98], [-10.17, 4.6, 29.35], [-8.47, 3.65, 29.83], [-5.07, 2.12, 8.1], [-6.76, 1.12, 7.57], [-6.76, 4.78, 9.4], [-5.07, 3.61, 9.42], [-5.07, 2.38, 11.12], [-6.76, 1.19, 11.1], [-6.76, 0.0, 12.79], [-5.07, 3.59, 12.79], [-5.07, 2.39, 14.48], [-6.76, 1.2, 14.48], [-6.76, 0.0, 16.17], [-5.07, 3.59, 16.17], [-5.07, 2.39, 17.86], [-6.76, 1.2, 17.86], [-6.76, 4.78, 19.55], [-5.07, 3.59, 19.55], [-5.07, 2.39, 21.24], [-6.76, 1.2, 21.24], [-6.76, 0.0, 22.93], [-5.07, 3.59, 22.93], [-5.07, 2.39, 24.62], [-6.76, 1.2, 24.62], [-6.77, 4.77, 26.3], [-5.08, 3.58, 26.3], [-5.08, 2.35, 27.95], [-6.76, 1.19, 28.01], [-6.73, 4.59, 29.44], [-5.05, 3.5, 29.71], [-1.69, 2.12, 8.1], [-3.38, 1.12, 7.57], [-3.38, 4.78, 9.4], [-1.69, 3.61, 9.42], [-1.69, 2.38, 11.12], [-3.38, 1.19, 11.1], [-3.38, 0.0, 12.79], [-1.69, 3.59, 12.79], [-1.69, 2.39, 14.48], [-3.38, 1.2, 14.48], [-3.38, 0.0, 16.17], [-1.69, 3.59, 16.17], [-1.69, 2.39, 17.86], [-3.38, 1.2, 17.86], [-3.38, 4.78, 19.55], [-1.69, 3.59, 19.55], [-1.69, 2.39, 21.24], [-3.38, 1.2, 21.24], [-3.38, 0.0, 22.93], [-1.69, 3.59, 22.93], [-1.69, 2.39, 24.62], [-3.38, 1.2, 24.62], [-3.38, 4.75, 26.27], [-1.68, 3.57, 26.31], [-1.67, 2.31, 27.96], [-3.38, 1.2, 27.96], [-3.39, 4.59, 29.38], [-1.69, 3.58, 29.64], [-15.21, 2.12, 8.1], [-0.0, 1.12, 7.57], [-0.0, 4.78, 9.4], [-15.21, 3.61, 9.42], [-15.21, 2.38, 11.12], [-16.9, 1.19, 11.1], [0.0, 0.0, 12.79], [-15.21, 3.59, 12.79], [-15.21, 2.39, 14.48], [0.0, 1.2, 14.48], [0.0, 0.0, 16.17], [-15.21, 3.59, 16.17], [-15.21, 2.39, 17.86], [0.0, 1.2, 17.86], [0.0, 4.78, 19.55], [-15.21, 3.59, 19.55], [-15.21, 2.39, 21.24], [0.0, 1.2, 21.24], [0.0, 0.0, 22.93], [-15.21, 3.59, 22.93], [-15.21, 2.39, 24.62], [0.0, 1.2, 24.62], [-16.9, 4.77, 26.34], [-15.22, 3.58, 26.31], [-15.22, 2.37, 27.98], [-16.88, 1.17, 28.09], [-16.88, 4.66, 29.73], [-15.2, 3.47, 29.74], [-2.94, 3.91, 52.91], [-4.76, 1.52, 52.1], [-16.25, 1.52, 52.09], [-5.62, 3.91, 50.62], [-0.34, 3.91, 50.45], [-2.71, 1.52, 49.7], [-15.4, 1.52, 48.39], [-4.51, 3.9, 47.77], [-1.32, 3.92, 47.41], [-3.8, 1.51, 46.1], [-0.61, 1.52, 45.74], [-6.59, 3.9, 45.14], [-2.36, 3.9, 43.8], [-4.83, 1.53, 43.21], [-16.48, 1.51, 42.85], [-5.54, 3.92, 41.53], [-0.28, 3.9, 41.18], [-2.75, 1.53, 40.58], [-15.43, 1.53, 39.24], [-4.51, 3.9, 38.64], [-1.32, 3.92, 38.29], [-3.8, 1.51, 36.97], [-0.61, 1.52, 36.62], [-6.55, 3.86, 36.08], [-2.38, 3.97, 34.68], [-4.88, 1.49, 34.15], [-16.35, 1.68, 33.38], [-5.8, 3.86, 32.45], [-0.6, 4.22, 32.05], [-2.94, 1.58, 31.52], [-11.39, 3.91, 52.91], [-13.21, 1.52, 52.1], [-7.8, 1.52, 52.09], [-14.07, 3.91, 50.62], [-8.8, 3.91, 50.45], [-11.16, 1.52, 49.7], [-6.95, 1.52, 48.39], [-12.96, 3.9, 47.77], [-9.77, 3.92, 47.41], [-12.25, 1.51, 46.1], [-9.06, 1.52, 45.74], [-15.04, 3.9, 45.14], [-10.82, 3.9, 43.8], [-13.28, 1.53, 43.21], [-8.03, 1.51, 42.85], [-13.99, 3.92, 41.53], [-8.73, 3.9, 41.18], [-11.2, 1.53, 40.58], [-6.98, 1.53, 39.24], [-12.96, 3.9, 38.64], [-9.77, 3.92, 38.29], [-12.25, 1.51, 36.97], [-9.06, 1.52, 36.62], [-15.06, 3.96, 35.95], [-10.89, 3.84, 34.77], [-13.28, 1.52, 34.05], [-7.91, 1.4, 33.86], [-13.91, 3.9, 32.25], [-8.85, 3.74, 32.44], [-10.88, 1.41, 31.64]], "relaxed_positions_A": [[-11.83, 2.12, 8.1], [-13.52, 1.12, 7.57], [-13.52, 4.78, 9.4], [-11.83, 3.61, 9.42], [-11.83, 2.38, 11.12], [-13.52, 1.19, 11.1], [-13.52, 0.0, 12.79], [-11.83, 3.59, 12.79], [-11.83, 2.39, 14.48], [-13.52, 1.2, 14.48], [-13.52, 0.0, 16.17], [-11.83, 3.59, 16.17], [-11.83, 2.39, 17.86], [-13.52, 1.2, 17.86], [-13.52, 4.78, 19.55], [-11.83, 3.59, 19.55], [-11.83, 2.39, 21.24], [-13.52, 1.2, 21.24], [-13.52, 0.0, 22.93], [-11.83, 3.59, 22.93], [-11.83, 2.39, 24.62], [-13.52, 1.2, 24.62], [-13.53, 4.78, 26.3], [-11.84, 3.6, 26.32], [-11.85, 2.4, 27.98], [-13.54, 1.21, 28.01], [-13.56, 4.66, 29.51], [-11.87, 3.6, 29.77], [-8.45, 2.12, 8.1], [-10.14, 1.12, 7.57], [-10.14, 4.78, 9.4], [-8.45, 3.61, 9.42], [-8.45, 2.38, 11.12], [-10.14, 1.19, 11.1], [-10.14, 0.0, 12.79], [-8.45, 3.59, 12.79], [-8.45, 2.39, 14.48], [-10.14, 1.2, 14.48], [-10.14, 0.0, 16.17], [-8.45, 3.59, 16.17], [-8.45, 2.39, 17.86], [-10.14, 1.2, 17.86], [-10.14, 4.78, 19.55], [-8.45, 3.59, 19.55], [-8.45, 2.39, 21.24], [-10.14, 1.2, 21.24], [-10.14, 0.0, 22.93], [-8.45, 3.59, 22.93], [-8.45, 2.39, 24.62], [-10.14, 1.2, 24.62], [-10.14, 4.78, 26.29], [-8.45, 3.59, 26.35], [-8.45, 2.37, 28.06], [-10.15, 1.22, 27.98], [-10.17, 4.61, 29.39], [-8.48, 3.67, 29.85], [-5.07, 2.12, 8.1], [-6.76, 1.12, 7.57], [-6.76, 4.78, 9.4], [-5.07, 3.61, 9.42], [-5.07, 2.38, 11.12], [-6.76, 1.19, 11.1], [-6.76, 0.0, 12.79], [-5.07, 3.59, 12.79], [-5.07, 2.39, 14.48], [-6.76, 1.2, 14.48], [-6.76, 0.0, 16.17], [-5.07, 3.59, 16.17], [-5.07, 2.39, 17.86], [-6.76, 1.2, 17.86], [-6.76, 4.78, 19.55], [-5.07, 3.59, 19.55], [-5.07, 2.39, 21.24], [-6.76, 1.2, 21.24], [-6.76, 0.0, 22.93], [-5.07, 3.59, 22.93], [-5.07, 2.39, 24.62], [-6.76, 1.2, 24.62], [-6.77, 4.77, 26.3], [-5.08, 3.58, 26.31], [-5.08, 2.35, 27.95], [-6.76, 1.18, 28.02], [-6.72, 4.58, 29.48], [-5.02, 3.49, 29.71], [-1.69, 2.12, 8.1], [-3.38, 1.12, 7.57], [-3.38, 4.78, 9.4], [-1.69, 3.61, 9.42], [-1.69, 2.38, 11.12], [-3.38, 1.19, 11.1], [-3.38, 0.0, 12.79], [-1.69, 3.59, 12.79], [-1.69, 2.39, 14.48], [-3.38, 1.2, 14.48], [-3.38, 0.0, 16.17], [-1.69, 3.59, 16.17], [-1.69, 2.39, 17.86], [-3.38, 1.2, 17.86], [-3.38, 4.78, 19.55], [-1.69, 3.59, 19.55], [-1.69, 2.39, 21.24], [-3.38, 1.2, 21.24], [-3.38, 0.0, 22.93], [-1.69, 3.59, 22.93], [-1.69, 2.39, 24.62], [-3.38, 1.2, 24.62], [-3.38, 4.76, 26.28], [-1.68, 3.58, 26.32], [-1.68, 2.33, 27.96], [-3.38, 1.19, 27.96], [-3.37, 4.57, 29.37], [-1.7, 3.56, 29.68], [-15.21, 2.12, 8.1], [-0.0, 1.12, 7.57], [-0.0, 4.78, 9.4], [-15.21, 3.61, 9.42], [-15.21, 2.38, 11.12], [-16.9, 1.19, 11.1], [0.0, 0.0, 12.79], [-15.21, 3.59, 12.79], [-15.21, 2.39, 14.48], [0.0, 1.2, 14.48], [0.0, 0.0, 16.17], [-15.21, 3.59, 16.17], [-15.21, 2.39, 17.86], [0.0, 1.2, 17.86], [0.0, 4.78, 19.55], [-15.21, 3.59, 19.55], [-15.21, 2.39, 21.24], [0.0, 1.2, 21.24], [0.0, 0.0, 22.93], [-15.21, 3.59, 22.93], [-15.21, 2.39, 24.62], [0.0, 1.2, 24.62], [-16.9, 4.78, 26.34], [-15.22, 3.58, 26.32], [-15.22, 2.37, 27.99], [-16.89, 1.17, 28.1], [-16.89, 4.65, 29.76], [-15.2, 3.48, 29.74], [-2.86, 3.86, 52.92], [-4.68, 1.47, 52.11], [-16.17, 1.47, 52.11], [-5.55, 3.86, 50.63], [-0.27, 3.86, 50.46], [-2.64, 1.47, 49.71], [-15.32, 1.47, 48.4], [-4.43, 3.85, 47.78], [-1.24, 3.87, 47.42], [-3.72, 1.46, 46.11], [-0.53, 1.47, 45.75], [-6.51, 3.85, 45.15], [-2.29, 3.85, 43.82], [-4.76, 1.48, 43.22], [-16.4, 1.46, 42.86], [-5.47, 3.87, 41.55], [-0.21, 3.85, 41.19], [-2.68, 1.48, 40.59], [-15.35, 1.48, 39.25], [-4.43, 3.85, 38.66], [-1.24, 3.87, 38.3], [-3.72, 1.46, 36.99], [-0.53, 1.47, 36.63], [-6.46, 3.8, 36.09], [-2.31, 3.92, 34.71], [-4.83, 1.39, 34.15], [-16.3, 1.65, 33.59], [-5.74, 3.76, 32.45], [-0.42, 4.17, 32.12], [-2.75, 1.47, 31.57], [-11.31, 3.86, 52.92], [-13.14, 1.47, 52.11], [-7.72, 1.47, 52.11], [-14.0, 3.86, 50.63], [-8.72, 3.86, 50.46], [-11.09, 1.47, 49.71], [-6.87, 1.47, 48.4], [-12.89, 3.85, 47.78], [-9.69, 3.87, 47.42], [-12.17, 1.46, 46.11], [-8.98, 1.47, 45.75], [-14.96, 3.85, 45.15], [-10.74, 3.85, 43.82], [-13.21, 1.48, 43.22], [-7.95, 1.46, 42.86], [-13.92, 3.87, 41.55], [-8.66, 3.85, 41.19], [-11.13, 1.48, 40.59], [-6.9, 1.48, 39.25], [-12.89, 3.85, 38.66], [-9.69, 3.87, 38.3], [-12.17, 1.46, 36.99], [-8.98, 1.47, 36.63], [-14.95, 3.92, 36.0], [-10.86, 3.77, 34.75], [-13.24, 1.47, 34.11], [-7.89, 1.31, 33.85], [-13.95, 3.87, 32.26], [-8.85, 3.63, 32.4], [-11.0, 1.3, 31.63]], "largest_force_eV_per_A": 0.047}, "notes_on_the_results": {"warnings": ["The joined cell has next to no gap in r²SCAN, so the offsets depend on how the states there are filled."]}, "run_times": ["structure search with the learned potential PET-MAD and D3 (200 atoms): 341 s on 16 vCPUs (AMD EPYC).", "r²SCAN+rVV10 potentials and edges of a bulk crystal in our DFT code, 2 runs (2 to 12 atoms): 4 to 16 s each on 16 vCPUs (AMD EPYC).", "HSE06 band edges of a bulk crystal in our DFT code, 2 runs (2 to 12 atoms): 8 to 9 s each on 16 vCPUs (AMD EPYC, Intel Xeon).", "r²SCAN+rVV10 relaxation of a slab in our DFT code, 3 runs (60 to 200 atoms): 73 to 1,299 s each on 16 vCPUs (AMD EPYC, Intel Xeon).", "r²SCAN+rVV10 single point of a slab in our DFT code, 3 runs (60 to 200 atoms): 114 to 614 s each on 16 vCPUs (AMD EPYC, Intel Xeon)."]}